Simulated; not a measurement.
{"formula": "Ta4Mn2N", "space_group": "Fd-3m", "property": "magnetic ground state among collinear orders", "method": {"name": "r²SCAN", "program": "dft", "known_error": "On metals of V to Ni other than oxides and halides in our tests, it told rightly whether a magnet has a net moment or is an antiferromagnet in 82 of 96, made strong magnets' net moments 14% too large on average, and gave moments to 13 of 22 that have no magnetic order. Its competing phases and elements may have used any of our builds. Put on one zero, their energies agreed within 0.13 meV per atom in nine of ten, but about one magnetic run in fifty ended in another state."}, "notes": ["The moments are spins alone, and a site's is that within a sphere whose radius is about 0.4 of its atom's shortest bond.", "A label such as Ta1 counts that element's sites, in the structure's order.", "The values with spin–orbit coupling rest on a further run, with no atom moved and the spins started along c. All the others leave it out.", "Plain r²SCAN's moments in the antiferromagnetic metals that we tested were about right where the measured ones are large, but 1 to 2 μB too high where those are about 2 μB or less. Plain r²SCAN also gives moments, small or large, to many metals that have no magnetic order."], "caution": "Some of these results are doubtful; see the notes after them.", "structure": {"origin_choice": 2, "cell": {"a": 11.674}, "sites": [["Ta", "16c", 0, 0, 0], ["Ta", "48f", 0.4372, 0.125, 0.125], ["Mn", "32e", 0.2084, 0.2084, 0.2084], ["N", "16d", 0.5, 0.5, 0.5]], "relaxed_in": "r²SCAN", "starting_structure": "a guess, made by putting other elements into another crystal's structure, and relaxing or resizing it with learned potentials"}, "values": {"magnetic_order": "antiferromagnetic", "kind_of_order_is_decided_in_this_method": true, "net_moment_μB_per_formula_unit": 0.0, "site_moments_μB": {"Ta1": [0.13, -0.13], "Mn": [2.39, -2.39]}, "with_spin_orbit": {"sizes_of_spin_moments_μB": {"Mn": 2.38}}, "without_it_on_the_same_k_points": {"sizes_of_spin_moments_μB": {"Mn": 2.39}}, "list_of_orders": [{"order": "the ground state's order (spins opposed in 2/3 of the Mn–Mn pairs at 2.82 Å, 2/3 at 4.21 Å and none at 5.07 Å)", "energy_meV_per_magnetic_atom": -62}, {"order": "spins opposed in none of the Mn–Mn pairs at 2.82 Å, all at 4.21 Å and all at 5.07 Å", "energy_meV_per_magnetic_atom": -55}, {"order": "spins opposed in 2/3 of the Mn–Mn pairs at 2.82 Å, 2/3 at 4.21 Å and 1/3 at 5.07 Å", "energy_meV_per_magnetic_atom": -48}, {"order": "spins opposed in half of the Mn–Mn pairs at 2.82 Å, half at 4.21 Å and none at 5.07 Å", "energy_meV_per_magnetic_atom": -45}, {"order": "parallel spins (1.8 μB on Mn)", "energy_meV_per_magnetic_atom": 0}]}, "ground_state": {"method": "r²SCAN", "program": "dft", "energy_above_hull_meV_per_atom": 15}, "notes_on_the_results": {"notes": ["By their coarse meshes of k-points, the list's energies can be several meV off.", "Spins are opposed in 2/3 of the Mn–Mn pairs at 2.75 Å. The spins form (100) layers 1.0 to 1.9 Å apart, two up and two down.", "This is the lowest state found from 26 collinear starts. The list's distances and energies, per Mn, are from rougher runs with fewer k-points, on the structure relaxed from parallel spins. With the two compared states relaxed and with the full k-points, this state lies 84 meV per Mn below parallel spins. The list leaves out further states, from −44 up.", "In its magnetic order, a distortion strains the crystal by up to 0.4%, which is averaged out in the structure that is given."]}}